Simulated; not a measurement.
{"film": "amorphous In–Ga–Zn oxide (In:Ga:Zn = 10:1:1)", "defect": "an added O₂ molecule", "series": "O₂ molecules in amorphous In–Ga–Zn oxide (In:Ga:Zn = 10:1:1), from site to site", "method": "Plane-wave PAW DFT in our DFT code, at the one k-point (¼, ¼, ¼) and at the film's own fixed lattice. r²SCAN found the structures, with the middle of a smooth cutoff at 330 eV in the searches and then at 540 eV. HSE06, DD-PBE0 and HISS are single points at those structures, at 510 eV. DD-PBE0 has 1/ε∞ = 0.25 of exact exchange, by the film's calculated ε∞, and HISS is a double range-separated hybrid. An even number of electrons was relaxed without spin, and then tested for a lower magnetic state in r²SCAN, but not in the hybrids. \"HSE06, relaxed\" is no single point, but has each structure converged again in HSE06. At each charge DFT relaxed starting structures about the site. Where a first round of those gave a form of the wanted sort, with an even number of electrons, a learned potential proposed more. The lowest form of that sort was taken, which needn't be the lowest in the cell. Where hops were searched, it then settled, step by step, into any lower minimum that it reaches with its charge kept, either over less than 0.2 eV or, if that minimum is no hop away, by a way no higher than its lowest hop. The film wasn't annealed about it. The two added O stay bonded: as a molecule at 0, a superoxide at −1 and a peroxide at −2. Unlike other even forms, the molecule was relaxed with spin, as a triplet, and has to keep at least 1.4 of its spin of 2 on its own atoms. Two separate added O may lie lower, and so may the charge −4, as two oxide ions. The first starts lay within about 3.5 Å of the chosen O, and were followed wherever they relaxed to. No dispersion correction was added, which would lower a molecule's energy in the film. Its turning and rattling are treated as harmonic vibrations, which is crude in a wide void. A hop moves the defect by over 1.5 Å, or changes which anions are bonded to each other. It keeps its charge all the way, and in r²SCAN has a barrier back of at least 0.15 eV. Ways on which the charge leaves for a band weren't aimed at, and don't count. A hop may only cross the void that it's in, and leaving that can take several times as much, so the lowest doesn't show how mobile it is. It starts beside its cell's widest void, so the barriers to leaving that are probably higher than those between narrower places. Only the triplet's moves to other voids were aimed at, and at most sites only to those in which the molecule has at least 1.6 of its spin. That shuts out narrow voids, and any where it shares its spin with the film's O. A way counts if it keeps 1.4 at every minimum, though it may have less at a saddle. Splitting, or bonding to the film's O as a singlet, may be easier. A hop's barrier is r²SCAN's highest saddle over the start, with no zero-point energy or correction for images. Where it has several, those within 0.1 eV of that one were tested too, and some lower ones, as where its prefactor is large. Its rate adds the waiting time over any of them that lengthens the wait by a quarter or more in some method. An untested one may still be the slowest. A rate is along that one way, and counts no time in any minimum but the start. A hop's end may fall further. A single hop may be undone, so these aren't the activation energies of diffusion. Climbing-image nudged elastic bands (NEBs) ran towards the likeliest neighbouring minima. A saddle was sought at each hump, and any that converged was relaxed down both sides, until saddles, or NEBs with no hump, joined the two ends, or a few rounds had run. The lowest hops found are given, with each sort of end in turn. Rates are from harmonic transition-state theory with quantum modes and no thermal expansion, times Skodje and Truhlar's tunnelling factor for a parabolic barrier. A prefactor is one saddle's rate divided by exp(−barrier/kT), so it includes the zero-point energy, which the barrier leaves out. Every method's rate has r²SCAN's prefactor, in which any other mode within 15 cm⁻¹ of zero counts as 15. The modes are the whole cell's, at the lower cutoff. Structures and charges are r²SCAN's. A way that was still unjoined after a few rounds of NEBs was dropped, unless those put it under every joined hop, in which case more were run. In, Ga and Zn count as bonded to O, F or N within 2.65, 2.35 and 2.5 Å, and to Cl within 0.35 more. Two anions are bonded within 2.1 Å, or 2.3 with Cl. A metal's count of O leaves out an added O₂. Its bond to O is broken or made if it passes that length by 0.15 Å on both sides.", "film's_making": "The film is modelled by 7 cubic, periodic and stoichiometric cells of 177 atoms, with no surface and no hydrogen of their own. A learned potential cooled each from a melt, at 30 K/ps from 1,900 to 700 K, at no pressure. Most compositions were cooled more slowly, but those like this one then tend to crystallise. 1 more of this film's cells was dropped for beginning to crystallise. r²SCAN relaxed the cells to zero pressure, though a cube keeps a shear stress of about 1 GPa, and aged them: it put a vacancy (neutral, and +2) or a proton at each O, or a hydride beside each metal atom, relaxed, undid that and relaxed again, and kept any form that was over 0.04 eV lower with no O–O or metal–metal bond. A wider search can still find lower ones. A sputtered or ALD film isn't made so, and its structure may differ.", "known_errors": "At 14 sites of seven such defects in two compositions, r²SCAN's search was repeated with about twice the starts and paths. Two, of F and Cl in an O's place, found lower starts and hadn't ended. Of the others' 14 lowest barriers, eight stayed within 0.05 eV, and six fell, by 3 to 23%, so a lower hop is often missed. Converged again in cells four times as large, in r²SCAN at the lower cutoff, 13 barriers moved by 0.06 eV (root mean square; 4% of their mean), and one of them by about 20%. Another, which moves 26 atoms, didn't converge there. At the same structures, 94 r²SCAN barriers, none of them O₂'s, differed in VASP by 0.05 eV (root mean square; 4% of their mean), and the oxide ion's by 9%. Against the RPA at the same structures, 131 barriers of F, Cl, N₂ and the oxide ion differed by 8% in r²SCAN, 4% in HSE06, 5% in DD-PBE0 and 14% in HISS (root mean squares, over their mean of 1.3 eV). These defects' prefactors weren't tested, and nor was the harmonic approximation.", "lab_check": "We know of no measured barrier or rate that is surely this defect's, so these values are unchecked.", "cell": {"atoms": "In60 Ga6 Zn6 O105", "side_Å": 13.24, "film's_density_g/cm³": 6.57}, "site": "cell 3, site 117, an O that was chosen beside its cell's widest void", "charges": [{"charge": "0", "start": {"it_is": "a triplet O₂ molecule", "bonds": ["O–O at 1.217 Å"], "its_anions": [{"atom": "O", "its_metals_(and_how_many_O_each_has)": "In at 2.61 Å (5 O)", "Bader_charge_e": -0.1, "spin": 0.86}, {"atom": "O", "its_metals_(and_how_many_O_each_has)": "Zn at 2.40 Å (4 O)", "Bader_charge_e": -0.09, "spin": 0.87}]}, "other_charges'_lowest_forms,_with_electrons_at_the_conduction_edge": {"−1": {"away_Å": 1.2, "over_this_start,_with_that_move_but_no_barrier_eV": {"r²SCAN": -0.37, "HSE06": -0.54, "DD-PBE0": -0.84, "HISS": -1.05, "HSE06, relaxed": -0.62}}, "−2": {"away_Å": 1.4, "over_this_start,_with_that_move_but_no_barrier_eV": {"r²SCAN": -0.54, "HSE06": -0.95, "DD-PBE0": -1.55, "HISS": -1.95, "HSE06, relaxed": -1.03}}}, "search": "12 relaxations at neighbouring places, 8 NEBs and 8 saddles, some of which may be the same", "hops": "None with a converged saddle, and its charge and spin kept all the way, was found within about 3.5 eV, which doesn't show that there is none.", "notes": ["r²SCAN's search found a way at about 1.08 eV on which its charge or spin doesn't stay in place, and which isn't counted.", "In r²SCAN, HSE06, DD-PBE0, HISS and relaxed HSE06, another charge's lowest form lies under this one, so it may sooner change its charge in a film that has free electrons. Doing so in place may take more."]}], "note_on_the_runs": "A run of rough relaxations has up to four, with the time of all and the steps of the longest.", "run_times": ["rough r²SCAN relaxations of a search, in our DFT code, 3 runs (179 atoms): 1,768 to 3,190 s each on 8 vCPUs (Intel Xeon).", "rough r²SCAN bands, with their saddles and descents, in our DFT code, 8 runs (179 atoms): 470 to 11,600 s each on 8 vCPUs (AMD EPYC, Intel Xeon)."]}